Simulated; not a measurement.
{"material": "I4/mcm SrS₂(112) on Pnnm InS(010)", "family": "junctions of semiconductors and insulators", "design": {"substrate": "InS", "film": "SrS2", "fit": 1}, "method": "One abrupt interface between two stoichiometric slabs in vacuum, at 0 K, with the film strained to the substrate. Indices are on the axes of each space group's standard setting. Each crystal was relaxed beforehand in r²SCAN+rVV10 in VASP. The learned potential PET-MAD ranked its faces and endings, and with D3 chose the arrangement, and but for magnetic metals and some other magnets set the film's thinning and inner displacements and each slab's far face, which DFT holds as they are. r²SCAN+rVV10 in our DFT code (PAW, 480 eV, dipole correction) relaxed up to 6 Å on each side of the interface, and the same atoms of each slab alone, for up to three pairs of endings. The values are those of the pair with the highest work of separation less the cost of its two cuts, which is the potential's less what the bare slabs gain in DFT. Band edges are those of the unstrained bulk crystals in HSE06, plus any spin–orbit shift from r²SCAN in VASP, lined up by the atoms' potentials in each slab's middle, and followed to the interface along any field there.", "check_against_measurements": {"summary": "The valence offsets were compared with published measurements on 103 pairs, whatever face was measured, and the conduction offsets on 40, many of them derived from measured gaps. They were 0.91 and 0.93 eV off (root mean square). Half of the valence offsets were within 0.38 eV, but 19 missed by over 1 eV, and the worst by 3.9 eV. Sorted afterwards, those with a face that is said to be made neutral by a partly filled plane, or with a warning of a field, did no better than predicting no change, and those with a gap of over 6 eV were about 1.2 eV off. The work and the dipole are unchecked. About a fifth of the library was added after this comparison: most of its magnets, ordered alloys and semimetals, every crystal of over 24 atoms, and those with Pr, Nd or a noble gas.", "properties": {"valence offset": {"bar": "missed, with a mean error in a change of 0.92 eV, against a bar of 0.35 and 1.76 for predicting no change", "least_change_taken_as_resolved": "0.95 eV"}, "conduction offset": {"bar": "missed, with a mean error in a change of 0.70 eV, against a bar of 0.35 and 1.42 for predicting no change", "least_change_taken_as_resolved": "0.95 eV"}}}, "known_limit": "Our DFT code often warns that a k-mesh, which is shifted off Γ, lacks the crystal's symmetry. For 107 bulk crystals with that warning, the HSE06 gaps were within 0.1 eV of VASP's. Its effect on the slabs is untested.", "warnings": ["Nothing tests how far the two crystals would react in time, or whether this interface could be grown. Other faces, endings or oxygen contents can give very different values."], "caution": "Some of these results are doubtful; see the notes after them.", "substrate": {"formula": "InS", "space_group": "Pnnm", "lattice_lengths_A": [4.488, 10.7, 3.954], "face": "(010)", "cells_in_the_ending": 1, "outer_planes_before_relaxing": "S, In at 0.4 Å, In at 2.9 Å", "on_the_relaxed_bare_face": "each element's outermost atom lies at a depth of 0.0 Å for S and 1.0 Å for In", "hse06_gap_eV": 1.89, "r2scan_rvv10_gap_without_spin_orbit_coupling_eV": 1.48, "spin_orbit_coupling_included": true, "bare_ionisation_energy_eV": 7.08, "bare_electron_affinity_eV": 5.2}, "film": {"formula": "SrS2", "space_group": "I4/mcm", "lattice_lengths_A": [6.103, 6.103, 7.635], "face": "(112)", "cells_in_the_ending": 1, "outer_planes_before_relaxing": "S, Sr₂S₂ at 0.7 Å, S at 1.4 Å, S at 2.9 Å", "on_the_relaxed_bare_face": "each element's outermost atom lies at a depth of 0.0 Å for S and 0.7 Å for Sr", "note": "The lattice lengths are the unstrained crystal's, and the bare levels the strained film's.", "hse06_gap_eV": 2.38, "r2scan_rvv10_gap_without_spin_orbit_coupling_eV": 1.68, "spin_orbit_coupling_included": true, "bare_ionisation_energy_eV": 4.43, "bare_electron_affinity_eV": 2.05}, "fit": "2 cells of SrS₂(112) on 6 of InS(010), with [1-10] along [100], in 106.5 Å² and 204 atoms; the film is strained by +4.0% and +2.9% in the plane and −2.1% along its normal", "values": {"valence_offset_eV": 0.67, "conduction_offset_eV": 1.15, "work_of_separation_J_per_m2": 0.72, "shortest_distance_across_A": 2.55, "interface_dipole_eV": -1.99, "alignment": "staggered (type II), with the lower conduction edge in InS and the higher valence edge in SrS₂"}, "standard_errors": {}, "definitions": {"valence_offset_eV": "The film's valence edge less the substrate's.", "conduction_offset_eV": "The film's conduction edge less the substrate's.", "work_of_separation_J_per_m2": "The energy to part the interface into two relaxed slabs, with the film still strained.", "shortest_distance_across_A": "The shortest distance between an atom of the substrate and one of the film.", "interface_dipole_eV": "How far joining raises the film's levels against the substrate's, from where a common vacuum level puts them."}, "search": ["the learned potential PET-MAD, with D3's dispersion, relaxed 32 placings, and has a work of separation of 0.69 J/m² for this one", "InS ends, before relaxing and in one cell of its face, in S, In at 0.4 Å, In at 2.9 Å", "SrS₂ ends, before relaxing and in one cell of its face, in S, Sr₂S₂ at 0.7 Å, S at 1.4 Å, S at 2.9 Å"], "other_endings": [], "bonding": "shortest distance across 2.55 Å (S–In, the film's atom first); contacts within 1.17 times their covalent radii and 0.7 Å of both atoms' shortest: S–In 2.8 per nm² at 2.55–2.66 Å, Sr–S 5.6 per nm² at 2.89–3.32 Å", "structure": {"cell_A": [[0.0, 8.975, 0.0], [-11.863, 0.0, 0.0], [0.0, 0.0, 60.48]], "symbols": "S In In S S In In S S In In S S In In S S In In S S In In S S In In S S In In S S In In S S In In S S In In S S In In S S In In S S In In S S In In S S In In S S In In S S In In S S In In S S In In S S In In S S In In S S In In S S In In S S In In S S In In S S In In S S In In S S In In S S In In S S Sr Sr S S S S Sr Sr S S S S Sr Sr S S S S Sr Sr S S S S Sr Sr S S S S Sr Sr S S S S Sr Sr S S S S Sr Sr S S S S Sr Sr S S S S Sr Sr S S S S Sr Sr S S S S Sr Sr S S S S Sr Sr S S S S Sr Sr S S S", "substrate_atoms": 120, "positions_from_the_learned_potential_A": [[-5.95, 1.84, 7.44], [-7.93, 0.79, 8.42], [-7.91, 3.92, 10.85], [-5.93, 2.33, 11.18], [-7.91, 0.08, 13.28], [-5.93, 1.68, 13.64], [-5.93, 2.8, 16.19], [-7.91, 4.4, 16.55], [-5.93, 2.16, 18.63], [-7.91, 0.56, 18.99], [-7.91, 3.93, 21.54], [-5.93, 2.33, 21.9], [-7.91, 0.08, 23.98], [-5.93, 1.68, 24.34], [-5.93, 2.8, 26.89], [-7.91, 4.4, 27.25], [-5.94, 2.17, 29.31], [-7.94, 0.65, 29.66], [-7.52, 3.78, 32.47], [-5.46, 2.1, 32.67], [-5.95, 6.33, 7.44], [-7.93, 5.27, 8.42], [-7.91, 8.41, 10.85], [-5.93, 6.82, 11.18], [-7.91, 4.57, 13.28], [-5.93, 6.17, 13.64], [-5.93, 7.29, 16.19], [-7.91, 8.89, 16.55], [-5.93, 6.65, 18.63], [-7.91, 5.05, 18.99], [-7.91, 8.42, 21.54], [-5.93, 6.82, 21.9], [-7.91, 4.57, 23.98], [-5.93, 6.17, 24.34], [-5.93, 7.29, 26.89], [-7.91, 8.89, 27.25], [-5.97, 6.65, 29.33], [-7.86, 4.9, 29.79], [-8.11, 8.21, 32.01], [-6.06, 7.05, 32.77], [-1.99, 1.84, 7.44], [-3.97, 0.79, 8.42], [-3.95, 3.92, 10.85], [-1.98, 2.33, 11.18], [-3.95, 0.08, 13.28], [-1.98, 1.68, 13.64], [-1.98, 2.8, 16.19], [-3.95, 4.4, 16.55], [-1.98, 2.16, 18.63], [-3.95, 0.56, 18.99], [-3.95, 3.93, 21.54], [-1.98, 2.33, 21.9], [-3.95, 0.08, 23.98], [-1.98, 1.68, 24.34], [-1.98, 2.8, 26.89], [-3.95, 4.4, 27.25], [-1.97, 2.15, 29.36], [-3.95, 0.56, 29.58], [-3.63, 3.42, 31.63], [-1.93, 2.41, 33.0], [-1.99, 6.33, 7.44], [-3.97, 5.27, 8.42], [-3.95, 8.41, 10.85], [-1.98, 6.82, 11.18], [-3.95, 4.57, 13.28], [-1.98, 6.17, 13.64], [-1.98, 7.29, 16.19], [-3.95, 8.89, 16.55], [-1.98, 6.65, 18.63], [-3.95, 5.05, 18.99], [-3.95, 8.42, 21.54], [-1.98, 6.82, 21.9], [-3.95, 4.57, 23.98], [-1.98, 6.17, 24.34], [-1.98, 7.29, 26.89], [-3.95, 8.89, 27.25], [-1.92, 6.69, 29.36], [-3.94, 5.22, 29.63], [-4.26, 8.5, 32.0], [-2.47, 7.22, 33.09], [-9.9, 1.84, 7.44], [-0.02, 0.79, 8.42], [-11.86, 3.92, 10.85], [-9.89, 2.33, 11.18], [0.0, 0.08, 13.28], [-9.89, 1.68, 13.64], [-9.89, 2.8, 16.19], [0.0, 4.4, 16.55], [-9.89, 2.16, 18.63], [0.0, 0.56, 18.99], [0.0, 3.93, 21.54], [-9.89, 2.33, 21.9], [0.0, 0.08, 23.98], [-9.89, 1.68, 24.34], [-9.89, 2.8, 26.89], [0.0, 4.4, 27.25], [-9.94, 2.19, 29.35], [-0.0, 0.49, 29.78], [-11.83, 3.97, 32.5], [-9.69, 2.56, 32.84], [-9.9, 6.33, 7.44], [-0.02, 5.27, 8.42], [-11.86, 8.41, 10.85], [-9.89, 6.82, 11.18], [0.0, 4.57, 13.28], [-9.89, 6.17, 13.64], [-9.89, 7.29, 16.19], [0.0, 8.89, 16.55], [-9.89, 6.65, 18.63], [0.0, 5.05, 18.99], [0.0, 8.42, 21.54], [-9.89, 6.82, 21.9], [0.0, 4.57, 23.98], [-9.89, 6.17, 24.34], [-9.89, 7.29, 26.89], [0.0, 8.89, 27.25], [-9.84, 6.56, 29.35], [-11.83, 5.0, 29.8], [-0.37, 8.49, 32.44], [-10.07, 6.98, 32.79], [-4.44, 4.66, 53.04], [-0.38, 6.86, 52.31], [-0.38, 2.45, 52.32], [-3.43, 8.08, 52.42], [-3.42, 1.23, 52.42], [-2.73, 4.66, 51.79], [-0.88, 0.17, 50.3], [-3.08, 2.42, 49.62], [-3.08, 6.89, 49.62], [-0.14, 3.6, 49.59], [-0.14, 5.71, 49.59], [-5.2, 0.17, 48.93], [-3.53, 4.65, 47.47], [-11.6, 6.92, 46.8], [-11.6, 2.39, 46.81], [-2.7, 8.09, 46.81], [-2.7, 1.22, 46.81], [-1.87, 4.65, 46.14], [-0.2, 0.17, 44.67], [-2.34, 2.43, 44.01], [-2.34, 6.88, 44.01], [-5.3, 3.6, 44.01], [-5.31, 5.71, 44.01], [-4.48, 0.17, 43.35], [-2.81, 4.65, 41.87], [-4.94, 6.92, 41.21], [-4.94, 2.39, 41.21], [-1.97, 8.09, 41.21], [-1.98, 1.22, 41.21], [-1.15, 4.65, 40.55], [-5.45, 0.15, 39.14], [-1.6, 2.42, 38.36], [-1.64, 6.96, 38.32], [-4.53, 3.54, 38.3], [-4.53, 5.66, 38.3], [-3.91, 0.04, 37.71], [-1.93, 4.69, 36.08], [-4.5, 6.81, 35.42], [-4.17, 2.27, 35.43], [-11.81, 0.27, 34.83], [-1.64, 0.38, 36.04], [-0.1, 4.76, 35.01], [-10.37, 4.66, 53.04], [-6.31, 6.86, 52.31], [-6.31, 2.45, 52.32], [-9.36, 8.08, 52.42], [-9.35, 1.23, 52.42], [-8.67, 4.66, 51.79], [-6.81, 0.17, 50.3], [-9.01, 2.42, 49.62], [-9.01, 6.89, 49.62], [-6.07, 3.6, 49.59], [-6.07, 5.71, 49.59], [-11.13, 0.17, 48.93], [-9.46, 4.65, 47.47], [-5.66, 6.92, 46.8], [-5.67, 2.39, 46.81], [-8.63, 8.09, 46.81], [-8.63, 1.22, 46.81], [-7.8, 4.65, 46.14], [-6.13, 0.17, 44.67], [-8.27, 2.43, 44.01], [-8.27, 6.88, 44.01], [-11.23, 3.6, 44.01], [-11.24, 5.71, 44.01], [-10.41, 0.17, 43.35], [-8.74, 4.65, 41.87], [-10.87, 6.92, 41.21], [-10.87, 2.39, 41.21], [-7.91, 8.09, 41.21], [-7.91, 1.22, 41.21], [-7.08, 4.65, 40.55], [-11.33, 0.19, 39.17], [-7.49, 2.4, 38.43], [-7.54, 6.89, 38.51], [-10.52, 3.6, 38.45], [-10.51, 5.72, 38.43], [-9.64, 0.17, 37.88], [-8.0, 4.68, 36.32], [-10.01, 6.99, 35.7], [-9.96, 2.41, 35.72], [-7.21, 8.09, 35.88], [-7.08, 1.2, 35.7], [-6.53, 4.39, 34.86]], "relaxed_positions_A": [[-5.95, 1.84, 7.44], [-7.93, 0.79, 8.42], [-7.91, 3.92, 10.85], [-5.93, 2.33, 11.18], [-7.91, 0.08, 13.28], [-5.93, 1.68, 13.64], [-5.93, 2.8, 16.19], [-7.91, 4.4, 16.55], [-5.93, 2.16, 18.63], [-7.91, 0.56, 18.99], [-7.91, 3.93, 21.54], [-5.93, 2.33, 21.9], [-7.91, 0.08, 23.98], [-5.93, 1.68, 24.34], [-5.93, 2.8, 26.89], [-7.91, 4.4, 27.25], [-5.95, 2.19, 29.31], [-7.95, 0.65, 29.66], [-7.52, 3.77, 32.47], [-5.47, 2.11, 32.67], [-5.95, 6.33, 7.44], [-7.93, 5.27, 8.42], [-7.91, 8.41, 10.85], [-5.93, 6.82, 11.18], [-7.91, 4.57, 13.28], [-5.93, 6.17, 13.64], [-5.93, 7.29, 16.19], [-7.91, 8.89, 16.55], [-5.93, 6.65, 18.63], [-7.91, 5.05, 18.99], [-7.91, 8.42, 21.54], [-5.93, 6.82, 21.9], [-7.91, 4.57, 23.98], [-5.93, 6.17, 24.34], [-5.93, 7.29, 26.89], [-7.91, 8.89, 27.25], [-5.97, 6.66, 29.33], [-7.85, 4.9, 29.78], [-8.12, 8.16, 31.98], [-6.06, 7.05, 32.79], [-1.99, 1.84, 7.44], [-3.97, 0.79, 8.42], [-3.95, 3.92, 10.85], [-1.98, 2.33, 11.18], [-3.95, 0.08, 13.28], [-1.98, 1.68, 13.64], [-1.98, 2.8, 16.19], [-3.95, 4.4, 16.55], [-1.98, 2.16, 18.63], [-3.95, 0.56, 18.99], [-3.95, 3.93, 21.54], [-1.98, 2.33, 21.9], [-3.95, 0.08, 23.98], [-1.98, 1.68, 24.34], [-1.98, 2.8, 26.89], [-3.95, 4.4, 27.25], [-1.96, 2.16, 29.35], [-3.95, 0.6, 29.58], [-3.65, 3.44, 31.65], [-1.93, 2.38, 32.98], [-1.99, 6.33, 7.44], [-3.97, 5.27, 8.42], [-3.95, 8.41, 10.85], [-1.98, 6.82, 11.18], [-3.95, 4.57, 13.28], [-1.98, 6.17, 13.64], [-1.98, 7.29, 16.19], [-3.95, 8.89, 16.55], [-1.98, 6.65, 18.63], [-3.95, 5.05, 18.99], [-3.95, 8.42, 21.54], [-1.98, 6.82, 21.9], [-3.95, 4.57, 23.98], [-1.98, 6.17, 24.34], [-1.98, 7.29, 26.89], [-3.95, 8.89, 27.25], [-1.91, 6.69, 29.35], [-3.94, 5.22, 29.62], [-4.24, 8.42, 31.95], [-2.46, 7.18, 33.09], [-9.9, 1.84, 7.44], [-0.02, 0.79, 8.42], [-11.86, 3.92, 10.85], [-9.89, 2.33, 11.18], [0.0, 0.08, 13.28], [-9.89, 1.68, 13.64], [-9.89, 2.8, 16.19], [0.0, 4.4, 16.55], [-9.89, 2.16, 18.63], [0.0, 0.56, 18.99], [0.0, 3.93, 21.54], [-9.89, 2.33, 21.9], [0.0, 0.08, 23.98], [-9.89, 1.68, 24.34], [-9.89, 2.8, 26.89], [0.0, 4.4, 27.25], [-9.94, 2.19, 29.35], [-0.01, 0.48, 29.77], [-11.84, 3.93, 32.49], [-9.69, 2.57, 32.86], [-9.9, 6.33, 7.44], [-0.02, 5.27, 8.42], [-11.86, 8.41, 10.85], [-9.89, 6.82, 11.18], [0.0, 4.57, 13.28], [-9.89, 6.17, 13.64], [-9.89, 7.29, 16.19], [0.0, 8.89, 16.55], [-9.89, 6.65, 18.63], [0.0, 5.05, 18.99], [0.0, 8.42, 21.54], [-9.89, 6.82, 21.9], [0.0, 4.57, 23.98], [-9.89, 6.17, 24.34], [-9.89, 7.29, 26.89], [0.0, 8.89, 27.25], [-9.84, 6.56, 29.35], [-11.83, 4.98, 29.79], [-0.37, 8.44, 32.43], [-10.08, 6.94, 32.79], [-4.42, 4.66, 53.04], [-0.36, 6.86, 52.31], [-0.36, 2.45, 52.31], [-3.41, 8.08, 52.42], [-3.41, 1.23, 52.42], [-2.72, 4.66, 51.78], [-0.87, 0.17, 50.3], [-3.07, 2.42, 49.62], [-3.07, 6.89, 49.62], [-0.12, 3.6, 49.58], [-0.12, 5.71, 49.58], [-5.18, 0.17, 48.93], [-3.51, 4.65, 47.46], [-11.58, 6.91, 46.8], [-11.58, 2.39, 46.8], [-2.68, 8.08, 46.8], [-2.69, 1.22, 46.8], [-1.86, 4.65, 46.14], [-0.19, 0.16, 44.67], [-2.32, 2.43, 44.0], [-2.32, 6.88, 44.0], [-5.29, 3.6, 44.01], [-5.29, 5.71, 44.0], [-4.46, 0.17, 43.34], [-2.79, 4.65, 41.87], [-4.93, 6.91, 41.21], [-4.93, 2.39, 41.21], [-1.96, 8.08, 41.21], [-1.96, 1.22, 41.21], [-1.13, 4.65, 40.55], [-5.43, 0.15, 39.12], [-1.6, 2.43, 38.37], [-1.64, 6.95, 38.32], [-4.52, 3.53, 38.3], [-4.52, 5.66, 38.29], [-3.91, 0.04, 37.66], [-1.93, 4.68, 36.07], [-4.52, 6.8, 35.43], [-4.17, 2.26, 35.43], [-11.8, 0.28, 34.81], [-1.6, 0.38, 36.06], [-0.11, 4.78, 34.99], [-10.36, 4.66, 53.04], [-6.3, 6.86, 52.31], [-6.29, 2.45, 52.31], [-9.34, 8.08, 52.42], [-9.34, 1.23, 52.42], [-8.65, 4.66, 51.78], [-6.8, 0.17, 50.3], [-9.0, 2.42, 49.62], [-9.0, 6.89, 49.62], [-6.06, 3.6, 49.58], [-6.06, 5.71, 49.58], [-11.11, 0.17, 48.93], [-9.45, 4.65, 47.46], [-5.65, 6.91, 46.8], [-5.65, 2.39, 46.8], [-8.61, 8.08, 46.8], [-8.62, 1.22, 46.8], [-7.79, 4.65, 46.14], [-6.12, 0.16, 44.67], [-8.25, 2.43, 44.0], [-8.26, 6.88, 44.0], [-11.22, 3.6, 44.01], [-11.22, 5.71, 44.0], [-10.39, 0.17, 43.34], [-8.72, 4.65, 41.87], [-10.86, 6.91, 41.21], [-10.86, 2.39, 41.21], [-7.89, 8.08, 41.21], [-7.89, 1.22, 41.21], [-7.07, 4.65, 40.55], [-11.32, 0.19, 39.17], [-7.48, 2.39, 38.42], [-7.53, 6.89, 38.5], [-10.52, 3.6, 38.45], [-10.5, 5.72, 38.42], [-9.65, 0.16, 37.87], [-8.01, 4.69, 36.31], [-10.02, 7.0, 35.71], [-9.98, 2.42, 35.73], [-7.24, 8.08, 35.87], [-7.09, 1.21, 35.69], [-6.53, 4.38, 34.86]], "largest_force_eV_per_A": 0.043}, "notes_on_the_results": {"warnings": ["The joined cell has rearranged, moving an atom of S in SrS₂ by 1.9 Å, and another search could end elsewhere.", "Alone, the slab of InS has rearranged, moving an atom of In by 1.4 Å. Its bare levels are that slab's, and the work is measured against it."]}, "run_times": ["structure search with the learned potential PET-MAD and D3 (204 atoms): 378 s on 16 vCPUs (Intel Xeon).", "r²SCAN+rVV10 potentials and edges of a bulk crystal in our DFT code, 2 runs (6 to 8 atoms): 5 to 10 s each on 16 vCPUs (AMD EPYC, Intel Xeon).", "HSE06 band edges of a bulk crystal in our DFT code, 2 runs (6 to 8 atoms): 8 to 10 s each on 16 vCPUs (AMD EPYC).", "r²SCAN+rVV10 relaxation of a slab in our DFT code, 3 runs (84 to 204 atoms): 99 to 460 s each on 16 vCPUs (Intel Xeon).", "r²SCAN+rVV10 single point of a slab in our DFT code (204 atoms): 165 s on 60 vCPUs (Intel Xeon).", "r²SCAN+rVV10 single point of a slab in our DFT code, 2 runs (84 to 120 atoms): 53 to 172 s each on 16 vCPUs (Intel Xeon)."]}